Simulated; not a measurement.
{"material": "F-43m CdSe(110) on Fm-3m CsF(100)", "family": "junctions of semiconductors and insulators", "design": {"substrate": "CsF", "film": "CdSe F-43m", "fit": 1}, "method": "One abrupt interface between two stoichiometric slabs in vacuum, at 0 K, with the film strained to the substrate. Indices are on the axes of each space group's standard setting. Each crystal was relaxed beforehand in r²SCAN+rVV10 in VASP. The learned potential PET-MAD ranked its faces and endings, and with D3 chose the arrangement, and but for magnetic metals and some other magnets set the film's thinning and inner displacements and each slab's far face, which DFT holds as they are. r²SCAN+rVV10 in our DFT code (PAW, 480 eV, dipole correction) relaxed up to 6 Å on each side of the interface, and the same atoms of each slab alone, for up to three pairs of endings. The values are those of the pair with the highest work of separation less the cost of its two cuts, which is the potential's less what the bare slabs gain in DFT. Band edges are those of the unstrained bulk crystals in HSE06, plus any spin–orbit shift from r²SCAN in VASP, lined up by the atoms' potentials in each slab's middle, and followed to the interface along any field there.", "check_against_measurements": {"summary": "The valence offsets were compared with published measurements on 103 pairs, whatever face was measured, and the conduction offsets on 40, many of them derived from measured gaps. They were 0.91 and 0.93 eV off (root mean square). Half of the valence offsets were within 0.38 eV, but 19 missed by over 1 eV, and the worst by 3.9 eV. Sorted afterwards, those with a face that is said to be made neutral by a partly filled plane, or with a warning of a field, did no better than predicting no change, and those with a gap of over 6 eV were about 1.2 eV off. The work and the dipole are unchecked. About a fifth of the library was added after this comparison: most of its magnets, ordered alloys and semimetals, every crystal of over 24 atoms, and those with Pr, Nd or a noble gas.", "properties": {"valence offset": {"bar": "missed, with a mean error in a change of 0.92 eV, against a bar of 0.35 and 1.76 for predicting no change", "least_change_taken_as_resolved": "0.95 eV"}, "conduction offset": {"bar": "missed, with a mean error in a change of 0.70 eV, against a bar of 0.35 and 1.42 for predicting no change", "least_change_taken_as_resolved": "0.95 eV"}}}, "known_limit": "Our DFT code often warns that a k-mesh, which is shifted off Γ, lacks the crystal's symmetry. For 107 bulk crystals with that warning, the HSE06 gaps were within 0.1 eV of VASP's. Its effect on the slabs is untested.", "warnings": ["Nothing tests how far the two crystals would react in time, or whether this interface could be grown. Other faces, endings or oxygen contents can give very different values."], "caution": "Some of these results are doubtful; see the notes after them.", "substrate": {"formula": "CsF", "space_group": "Fm-3m", "lattice_lengths_A": [5.951, 5.951, 5.951], "face": "(100)", "cells_in_the_ending": 1, "outer_planes_before_relaxing": "CsF, CsF at 3.0 Å", "on_the_relaxed_bare_face": "each element's outermost atom lies at a depth of 0.0 Å for Cs and 0.1 Å for F", "hse06_gap_eV": 7.35, "r2scan_rvv10_gap_without_spin_orbit_coupling_eV": 6.09, "spin_orbit_coupling_included": true, "bare_ionisation_energy_eV": 6.82, "bare_electron_affinity_eV": -0.53}, "film": {"formula": "CdSe", "space_group": "F-43m", "lattice_lengths_A": [6.111, 6.111, 6.111], "face": "(110)", "cells_in_the_ending": 1, "outer_planes_before_relaxing": "CdSe, CdSe at 2.2 Å", "on_the_relaxed_bare_face": "each element's outermost atom lies at a depth of 0.0 Å for Se and 0.8 Å for Cd", "note": "The lattice lengths are the unstrained crystal's, and the bare levels the strained film's.", "hse06_gap_eV": 1.39, "r2scan_rvv10_gap_without_spin_orbit_coupling_eV": 1.01, "spin_orbit_coupling_included": true, "bare_ionisation_energy_eV": 6.18, "bare_electron_affinity_eV": 4.79}, "fit": "2 cells of CdSe(110) on 3 of CsF(100), with [1-10] along [011], in 53.1 Å² and 86 atoms; the film is strained by +3.3% and −2.6% in the plane and −0.9% along its normal", "values": {"valence_offset_eV": 2.92, "conduction_offset_eV": -3.03, "work_of_separation_J_per_m2": 0.29, "shortest_distance_across_A": 2.23, "interface_dipole_eV": 2.29, "alignment": "straddling (type I), with the lower conduction edge in CdSe and the higher valence edge in CdSe"}, "standard_errors": {}, "definitions": {"valence_offset_eV": "The film's valence edge less the substrate's.", "conduction_offset_eV": "The film's conduction edge less the substrate's.", "work_of_separation_J_per_m2": "The energy to part the interface into two relaxed slabs, with the film still strained.", "shortest_distance_across_A": "The shortest distance between an atom of the substrate and one of the film.", "interface_dipole_eV": "How far joining raises the film's levels against the substrate's, from where a common vacuum level puts them."}, "search": ["the learned potential PET-MAD, with D3's dispersion, relaxed 32 placings, and has a work of separation of 0.30 J/m² for this one", "CsF ends, before relaxing and in one cell of its face, in CsF, CsF at 3.0 Å", "CdSe ends, before relaxing and in one cell of its face, in CdSe, CdSe at 2.2 Å"], "other_endings": [], "bonding": "shortest distance across 2.23 Å (Cd–F, the film's atom first); contacts within 1.17 times their covalent radii and 0.7 Å of both atoms' shortest: Cd–F 1.9 per nm² at 2.23 Å, Se–Cs 5.6 per nm² at 3.38–3.78 Å", "structure": {"cell_A": [[4.208, 0.0, 0.0], [0.0, 12.623, 0.0], [0.0, 0.0, 56.0]], "symbols": "Cs F Cs F Cs F Cs F Cs F Cs F Cs F Cs F Cs F Cs F Cs F Cs F Cs F Cs F Cs F Cs F Cs F Cs F Cs F Cs F Cs F Cd Se Cd Se Cd Se Cd Se Cd Se Cd Se Cd Se Cd Se Cd Se Cd Se Cd Se Cd Se Cd Se Cd Se Cd Se Cd Se Cd Se Cd Se Cd Se Cd Se Cd Se Cd Se", "substrate_atoms": 42, "positions_from_the_learned_potential_A": [[4.21, 0.0, 6.57], [2.1, 2.1, 6.68], [2.11, 2.11, 9.58], [4.21, 0.01, 9.51], [0.0, 0.0, 12.57], [2.1, 2.1, 12.57], [2.1, 2.1, 15.55], [0.0, 0.0, 15.55], [0.0, 0.0, 18.52], [2.1, 2.1, 18.52], [2.09, 2.1, 21.57], [4.18, 12.53, 21.68], [4.19, 0.09, 24.87], [2.1, 2.09, 24.39], [4.21, 4.21, 6.57], [2.1, 6.31, 6.68], [2.11, 6.32, 9.58], [4.21, 4.22, 9.51], [0.0, 4.21, 12.57], [2.1, 6.31, 12.57], [2.1, 6.31, 15.55], [0.0, 4.21, 15.55], [0.0, 4.21, 18.52], [2.1, 6.31, 18.52], [2.08, 6.28, 21.47], [4.19, 4.21, 21.56], [0.03, 4.27, 24.67], [2.18, 6.37, 24.28], [4.21, 8.42, 6.57], [2.1, 10.52, 6.68], [2.11, 10.53, 9.58], [4.21, 8.42, 9.51], [4.21, 8.42, 12.57], [2.1, 10.52, 12.57], [2.1, 10.52, 15.55], [4.21, 8.42, 15.55], [4.21, 8.42, 18.52], [2.1, 10.52, 18.52], [2.09, 10.55, 21.52], [4.17, 8.51, 21.47], [0.08, 8.37, 24.43], [2.06, 10.55, 25.68], [2.02, 3.32, 48.67], [4.12, 2.04, 49.43], [4.12, 0.62, 47.24], [2.02, 11.64, 47.05], [2.01, 3.75, 44.92], [4.12, 2.15, 45.01], [4.11, 0.64, 42.83], [2.01, 11.66, 42.83], [2.01, 3.8, 40.69], [4.11, 2.19, 40.69], [4.11, 0.64, 38.55], [2.01, 11.66, 38.55], [2.01, 3.8, 36.41], [4.11, 2.19, 36.41], [4.11, 0.64, 34.27], [2.01, 11.66, 34.27], [2.02, 3.7, 32.23], [4.12, 2.1, 32.06], [4.14, 0.53, 29.88], [2.03, 11.56, 29.79], [2.03, 3.45, 28.61], [4.14, 2.21, 27.81], [2.02, 9.63, 48.67], [4.12, 8.36, 49.43], [4.12, 6.93, 47.24], [2.02, 5.33, 47.05], [2.01, 10.06, 44.92], [4.12, 8.46, 45.01], [4.11, 6.95, 42.83], [2.01, 5.35, 42.83], [2.01, 10.11, 40.69], [4.11, 8.5, 40.69], [4.11, 6.95, 38.55], [2.01, 5.35, 38.55], [2.01, 10.11, 36.41], [4.11, 8.5, 36.41], [4.11, 6.95, 34.27], [2.01, 5.35, 34.27], [2.02, 10.18, 32.06], [4.12, 8.58, 32.19], [4.13, 7.05, 30.05], [2.02, 5.43, 30.21], [2.03, 9.77, 27.78], [4.13, 8.23, 27.77]], "relaxed_positions_A": [[4.21, 0.0, 6.57], [2.1, 2.1, 6.68], [2.11, 2.11, 9.58], [4.21, 0.01, 9.51], [0.0, 0.0, 12.57], [2.1, 2.1, 12.57], [2.1, 2.1, 15.55], [0.0, 0.0, 15.55], [0.0, 0.0, 18.52], [2.1, 2.1, 18.52], [2.1, 2.09, 21.56], [4.2, 12.53, 21.66], [4.19, 0.09, 24.84], [2.1, 2.1, 24.37], [4.21, 4.21, 6.57], [2.1, 6.31, 6.68], [2.11, 6.32, 9.58], [4.21, 4.22, 9.51], [0.0, 4.21, 12.57], [2.1, 6.31, 12.57], [2.1, 6.31, 15.55], [0.0, 4.21, 15.55], [0.0, 4.21, 18.52], [2.1, 6.31, 18.52], [2.09, 6.27, 21.45], [4.2, 4.2, 21.54], [0.02, 4.26, 24.62], [2.14, 6.38, 24.27], [4.21, 8.42, 6.57], [2.1, 10.52, 6.68], [2.11, 10.53, 9.58], [4.21, 8.42, 9.51], [4.21, 8.42, 12.57], [2.1, 10.52, 12.57], [2.1, 10.52, 15.55], [4.21, 8.42, 15.55], [4.21, 8.42, 18.52], [2.1, 10.52, 18.52], [2.09, 10.55, 21.48], [4.19, 8.51, 21.47], [0.06, 8.37, 24.41], [2.06, 10.56, 25.67], [2.03, 3.32, 48.68], [4.13, 2.04, 49.43], [4.13, 0.62, 47.24], [2.03, 11.64, 47.06], [2.02, 3.75, 44.92], [4.13, 2.15, 45.02], [4.12, 0.64, 42.84], [2.02, 11.66, 42.84], [2.02, 3.8, 40.7], [4.12, 2.19, 40.7], [4.12, 0.64, 38.55], [2.02, 11.66, 38.55], [2.02, 3.8, 36.41], [4.12, 2.19, 36.41], [4.12, 0.64, 34.27], [2.02, 11.66, 34.27], [2.02, 3.71, 32.22], [4.13, 2.11, 32.07], [4.13, 0.54, 29.88], [2.03, 11.58, 29.8], [2.03, 3.43, 28.6], [4.14, 2.19, 27.78], [2.03, 9.63, 48.68], [4.13, 8.36, 49.43], [4.13, 6.93, 47.24], [2.03, 5.33, 47.06], [2.02, 10.06, 44.92], [4.13, 8.46, 45.02], [4.12, 6.95, 42.84], [2.02, 5.35, 42.84], [2.02, 10.11, 40.7], [4.12, 8.51, 40.7], [4.12, 6.95, 38.55], [2.02, 5.35, 38.55], [2.02, 10.11, 36.41], [4.12, 8.51, 36.41], [4.12, 6.95, 34.27], [2.02, 5.35, 34.27], [2.02, 10.18, 32.06], [4.13, 8.58, 32.19], [4.13, 7.05, 30.04], [2.03, 5.42, 30.19], [2.04, 9.79, 27.76], [4.14, 8.26, 27.78]], "largest_force_eV_per_A": 0.027}, "notes_on_the_results": {"warnings": ["The joined cell has rearranged, moving an atom of F in CsF by 1.2 Å, and another search could end elsewhere."]}, "run_times": ["structure search with the learned potential PET-MAD and D3 (86 atoms): 142 s on 16 vCPUs (AMD EPYC).", "r²SCAN+rVV10 potentials and edges of a bulk crystal in our DFT code, 2 runs (2 atoms): 6 s each on 16 vCPUs (AMD EPYC, Intel Xeon).", "HSE06 band edges of a bulk crystal in our DFT code, 2 runs (2 atoms): 6 to 11 s each on 16 vCPUs (AMD EPYC, Intel Xeon).", "r²SCAN+rVV10 relaxation of a slab in our DFT code, 3 runs (42 to 86 atoms): 20 to 190 s each on 16 vCPUs (AMD EPYC).", "r²SCAN+rVV10 single point of a slab in our DFT code, 3 runs (42 to 86 atoms): 20 to 141 s each on 16 vCPUs (AMD EPYC)."]}